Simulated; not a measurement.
{"title": "Diffusion of Nb through TiC, as an interstitial", "series": ["Guests in TiC, between the sites", "Nb in conducting carbides, between the sites"], "method": "Plane-wave PAW DFT in our DFT code, in a neutral periodic cell of the ideal crystal, of fixed size, at 0 K, with no zero-point energy or spin–orbit coupling. The learned potential PET-OMat-S 1.0 proposed starting structures, and gives none of the values. r²SCAN relaxed them with quicker settings: a 2×2×2 k-mesh, a smearing of 0.2 eV, coarser grids, larger cores for a host's late metals, and plane waves that fade out around 390 eV. r²SCAN's energies are single points at those structures, on a 6×6×6 mesh (interpolated from a coarser one) with that cutoff at 390 eV and a search for lower electronic and magnetic states, and are extrapolated from a smearing of 0.1 eV to none. PBEsol, RPBE and optB86b-vdW gave single points on the coarse mesh, with spin only where r²SCAN has moments and with those structures stretched to each one's own lattice, and take r²SCAN's correction for the mesh.", "search": "The potential found 18 forms and tried 104 paths between them. r²SCAN then made 23 relaxations, screened the saddles that could matter by single points, and made 15 climbing-image elastic bands, from bent starts. No saddle's vibrations were calculated. The search lets the guest push out a host atom that stays near, but adds no other defect to the ideal crystal. This is diffusion through the perfect lattice, while in a real film grain boundaries are often much faster.", "definitions": "The migration barrier is the highest saddle of the lowest path found on which the guest can travel without end, over the defect's lowest form. The highest saddle over the guest's own element is the solution energy plus the barrier. The guest comes from body-centred cubic Nb. The host's formation energy takes its carbon from diamond. A relaxation volume is by how much the defect would swell a free crystal, and directions are on the conventional cell's three axes.", "known_errors": "Interstitials' barriers in compounds haven't been checked against measurements. In tests, a final mesh 1.6 times as dense moved 9 barriers by 0.01 eV on average (0.4% of their size, and 0.03 eV at most), and 21 vacancies' formation energies by 0.03 eV on average (1.4% of their size, and 0.13 eV at most). Cells of twice the size moved 14 barriers by 0.09 eV on average (3.0% of their size, and 0.39 eV at most), and 12 vacancies' formation energies by 0.07 eV on average (2.3% of their size, and 0.29 eV at most). VASP in our DFT code's place moved 7 barriers by 0.01 eV on average (0.3% of their size, and 0.02 eV at most), and 4 vacancies' formation energies by 0.01 eV on average (0.3% of their size, and 0.02 eV at most). The search can miss a lower path or form. Of 53 routes that a test searched again, twice as hard and with other potentials, 4 ended with a saddle or a resting form over 0.1 eV lower, and 2 with one that much higher, by up to 23% of the barrier. ", "host": {"name": "TiC", "structure": "rock salt", "space_group": "Fm-3m (225)", "r²SCAN lattice constants, Å": [4.328, 4.328, 4.328], "r²SCAN bulk modulus, GPa": 263, "supercell": "128 sites, at least 12.24 Å from their images", "formation energy, eV per atom": {"r²SCAN": -1.04, "PBEsol": -0.93, "RPBE": -0.88, "optB86b-vdW": -0.97}, "r²SCAN mean Bader charges, e": {"Ti": 1.79, "C": -1.79}, "r²SCAN chemical potentials, in eV from the pure elements'": {"Ti-rich (where C vacancies cost nothing)": {"Ti": -1.29, "C": -0.8}, "C-rich": {"Ti": -2.09, "C": 0.0}}}, "values": {"migration barrier, eV": {"r²SCAN": 2.9, "PBEsol": 2.77, "RPBE": 2.57, "optB86b-vdW": 2.73}, "solution energy, eV": {"r²SCAN": 7.86, "PBEsol": 8.09, "RPBE": 7.65, "optB86b-vdW": 7.93}, "highest saddle over the guest's own element, eV": {"r²SCAN": 10.76, "PBEsol": 10.86, "RPBE": 10.22, "optB86b-vdW": 10.66}, "directions": "That barrier is for travel in all three dimensions.", "with the guest never resting on a host atom's site": {"lowest such form over the lowest of all, eV": {"r²SCAN": 1.88, "PBEsol": 1.21, "RPBE": 1.37, "optB86b-vdW": 1.53}, "migration barrier from that form, eV": {"r²SCAN": 1.02, "PBEsol": 1.56, "RPBE": 1.21, "optB86b-vdW": 1.2}}, "agreement": "r²SCAN, PBEsol, RPBE and optB86b-vdW put the migration barrier from 2.57 to 2.90 eV, a spread of 11% of r²SCAN's value."}, "rates": {"about": "Each is log₁₀ of a rate in s⁻¹, as ν exp(−E/kT) with that functional's energy. ν is 6 THz, the frequency in a sine-shaped well of the limiting hop's r²SCAN height, length and mass. That leaves out the entropy and the number of equivalent hops, which can add two or more decades, and an error of 0.1 eV is 0.75 decades at 400 °C.", "one interstitial's passages over the highest saddle": {"100 °C": {"r²SCAN": -26.3, "PBEsol": -24.7, "RPBE": -21.9, "optB86b-vdW": -24.1}, "400 °C": {"r²SCAN": -8.9, "PBEsol": -8.0, "RPBE": -6.5, "optB86b-vdW": -7.7}, "800 °C": {"r²SCAN": -0.8, "PBEsol": -0.3, "RPBE": 0.7, "optB86b-vdW": -0.0}}}, "the lowest form, in r²SCAN": {"form": "The guest is on a site of Ti, 0.03 Å from its centre. An atom of Ti (3.6 Å from the guest) lies off the sites, 1.93 Å from an atom of C.", "guest's nearest atoms' distances, Å": {"C": [2.15, 2.18, 2.18, 2.19, 2.21, 2.22]}, "guest's Bader charge, e": 1.96, "guest's Bader volume, Å³": 10.4, "guest's moment, μB": 0.0, "relaxation volume, Å³": 25.2, "atoms around the guest (x y z from it, Å)": "C 0.00 -2.15 0.01; C 0.00 0.02 -2.18; C 2.18 0.02 0.00; C 0.04 2.18 -0.04; C -2.21 -0.03 -0.01; C 0.02 -0.02 2.22; Ti 0.00 -2.15 -2.17; Ti 2.17 -2.15 0.00; Ti 2.17 0.03 -2.17; Ti -2.18 -2.17 0.01; Ti -0.01 -2.17 2.18; Ti -2.19 0.00 2.19; Ti 0.01 2.19 -2.20; Ti 2.21 -0.02 2.19; Ti -2.19 -0.02 -2.21; Ti 2.21 2.20 0.00; Ti -2.42 1.97 -0.24; Ti 0.24 1.98 2.42"}, "the highest saddle, in r²SCAN": {"on a hop in which": "an atom of Ti moves 1.5 Å and the guest moves 1.47 Å", "guest's nearest atoms' distances, Å": {"C": [1.94, 1.94, 2.29, 2.49], "Ti": [2.18, 2.25]}, "guest's Bader charge, e": 1.18, "guest's Bader volume, Å³": 10.9, "guest's moment, μB": 0.0, "relaxation volume, Å³": 28.5, "atoms around the guest (x y z from it, Å)": "C 1.19 0.14 -1.53; C -1.53 0.14 1.19; Ti 1.54 0.14 1.54; Ti -1.59 0.13 -1.59; C 0.94 -1.87 0.94; C 0.94 2.10 0.94; C -1.19 -1.95 -1.19; Ti 1.03 -2.12 -1.32; Ti -1.32 -2.12 1.03; C -1.22 2.20 -1.22; Ti -1.29 2.29 1.01; Ti 1.01 2.29 -1.29; Ti 3.20 0.11 -1.26; Ti -1.26 0.11 3.20; C 0.95 0.11 3.35; C 3.35 0.11 0.95"}, "path": {"about": "Energies here are r²SCAN's with the quicker settings, over form A, which is the lowest with the final ones. These hops can be repeated without end, and each round advances the guest by 2.16 Å along [1 0 0] on average.", "forms": {"A": {"energy, eV": 0.0, "form": "The guest is on a site of Ti, 0.03 Å from its centre. An atom of Ti (3.6 Å from the guest) lies off the sites, 1.93 Å from an atom of C."}, "B": {"energy, eV": 0.63, "form": "The guest is on a site of Ti, 0.39 Å from its centre. An atom of Ti (2.4 Å from the guest) lies off the sites, 1.9 Å from an atom of C."}, "C": {"energy, eV": 2.38, "form": "The guest lies off the sites, 1.87 Å from the nearest."}}, "hops": [{"from": "B", "to": "A", "in which": "an atom of Ti moves 1.76 Å and an atom of Ti moves 1.75 Å", "top, eV": 1.15}, {"from": "A", "to": "B", "in which": "an atom of Ti moves 1.76 Å and an atom of Ti moves 1.75 Å", "top, eV": 1.15}, {"from": "B", "to": "C", "in which": "an atom of Ti moves 1.5 Å and the guest moves 1.47 Å", "top, eV": 2.93}, {"from": "C", "to": "B", "in which": "an atom of Ti moves 1.5 Å and the guest moves 1.47 Å", "top, eV": 2.93}]}, "run_times": ["r²SCAN relaxation of the perfect supercell, in our DFT code (128 atoms): 61 s on 16 vCPUs (AMD EPYC).", "r²SCAN single points at the full cutoff, on the fine mesh with a search for lower electronic states, and on the coarse mesh, in our DFT code (128 atoms): 355 s on 32 vCPUs (AMD EPYC).", "single points in PBEsol, RPBE, optB86b-vdW, in our DFT code (128 atoms): 114 s on 8 vCPUs (AMD EPYC).", "relaxations of a reference crystal or molecule in each functional, in our DFT code, 8 runs (1 to 8 atoms): 4 to 12 s each on 8 vCPUs (AMD EPYC).", "a search for forms and paths with the learned potential PET-OMat-S 1.0, which only proposes structures, 2 runs (129 atoms): 1,186 to 3,689 s each on 8 vCPUs (AMD EPYC).", "a stretch of the search for the lowest path, which is many r²SCAN relaxations and elastic bands, in our DFT code (129 atoms): 579 s on one H100.", "r²SCAN single points at the full cutoff, on the fine mesh with a search for lower electronic states, and on the coarse mesh, in our DFT code, 5 runs (129 atoms): 29 to 38 s each on one H100.", "single points in PBEsol, RPBE, optB86b-vdW, in our DFT code (129 atoms): 33 s on one H100."]}